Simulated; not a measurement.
{"series": "Adsorption of aniline on GaN(10-10)", "what_changes": "how the surface is ended", "about": "These values are gathered from the members' own records, and the series may have further members that aren't given here. A pair of members is compared in the methods that have both. The methods disagree on it if two put it in opposite orders, each by more than any stated margin, and it's otherwise too close to tell if one is within that margin. Signs are counted likewise. A percentage is null where the mean size is within the margin. Agreement between methods doesn't show that they're right.", "quantities": [{"quantity": "adsorption energy, in eV", "methods_and_checks": ["Plane-wave PAW DFT, with one adsorbate in a periodic slab's cell. A learned potential proposed the poses, r²SCAN+rVV10 relaxed the best, and the other functionals took its lowest structure, which they relaxed again on metals and left as it was elsewhere, so another form may be lower in them. Each value is for the lowest structure found in which the adsorbate stays whole, counted from the clean slab and the free adsorbate, and is negative for binding. A member that reacted in every start, or in effect in its lowest structure, is missing. Reactions weren't searched for and no barrier was calculated, so a member with no remark on a lower product may be only metastable too. Members can also differ in their cell, as each one's coverage shows, and unlike surfaces in their slab's thickness and in how fully they're ended."], "members": [{"member": "bare GaN(10-10)", "note": "1.0 per nm²; N bonded to the surface's Ga at 2.10 Å, hydrogen-bonded; its class is unchecked against measurements", "r²SCAN+rVV10": -2.03, "rev-vdW-DF2": -1.8, "RPBE-D3": -1.74, "HSE06-D3": -2.14, "ωB97M-V": -2.13}, {"member": "GaN(10-10), with one F on each top Ga and one H on each top N", "note": "1.0 per nm²; hydrogen-bonded; its class is unchecked against measurements", "r²SCAN+rVV10": -0.96, "rev-vdW-DF2": -0.81, "RPBE-D3": -0.82, "HSE06-D3": -1.01, "ωB97M-V": -0.99}, {"member": "GaN(10-10), with one NH₂ on each top Ga and one H on each top N", "note": "1.0 per nm²; hydrogen-bonded; its class is unchecked against measurements", "r²SCAN+rVV10": -0.73, "rev-vdW-DF2": -0.62, "RPBE-D3": -0.69, "HSE06-D3": -0.78, "ωB97M-V": -0.72}, {"member": "GaN(10-10), with one OH on each top Ga and one H on each top N", "note": "1.0 per nm²; hydrogen-bonded; its class is unchecked against measurements", "r²SCAN+rVV10": -0.77, "rev-vdW-DF2": -0.7, "RPBE-D3": -0.68, "HSE06-D3": -0.83, "ωB97M-V": -0.74}], "agreement": {"margin": 0.05, "all methods": {"on_each_member's_sign": {"agree": 4, "disagree": 0}, "on_each_pair's_order": {"agree": 5, "disagree": 0, "too_close_to_tell": 1}}, "rev-vdW-DF2 against r²SCAN+rVV10": {"on_each_member's_sign": {"agree": 4, "disagree": 0}, "on_each_pair's_order": {"agree": 5, "disagree": 0, "too_close_to_tell": 1}, "mean_difference": 0.14, "mean_absolute_difference_as_percent_of_the_mean_size": 12.5, "mean_absolute_difference_in_changes_between_members_as_percent_of_their_mean_size": 12.7}, "RPBE-D3 against r²SCAN+rVV10": {"on_each_member's_sign": {"agree": 4, "disagree": 0}, "on_each_pair's_order": {"agree": 5, "disagree": 0, "too_close_to_tell": 1}, "mean_difference": 0.14, "mean_absolute_difference_as_percent_of_the_mean_size": 12.5, "mean_absolute_difference_in_changes_between_members_as_percent_of_their_mean_size": 19.6}, "HSE06-D3 against r²SCAN+rVV10": {"on_each_member's_sign": {"agree": 4, "disagree": 0}, "on_each_pair's_order": {"agree": 5, "disagree": 0, "too_close_to_tell": 1}, "mean_difference": -0.0675, "mean_absolute_difference_as_percent_of_the_mean_size": 6.0, "mean_absolute_difference_in_changes_between_members_as_percent_of_their_mean_size": 4.6}, "ωB97M-V against r²SCAN+rVV10": {"on_each_member's_sign": {"agree": 4, "disagree": 0}, "on_each_pair's_order": {"agree": 5, "disagree": 0, "too_close_to_tell": 1}, "mean_difference": -0.0225, "mean_absolute_difference_as_percent_of_the_mean_size": 3.8, "mean_absolute_difference_in_changes_between_members_as_percent_of_their_mean_size": 10.5}}}]}